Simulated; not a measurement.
{"series": "Adsorption of H on bare TiO₂ and SrTiO₃", "what_changes": "the form and face", "about": "These values are gathered from the members' own records, and the series may have further members that aren't given here. A pair of members is compared in the methods that have both. The methods disagree on it if two put it in opposite orders, each by more than any stated margin, and it's otherwise too close to tell if one is within that margin. Signs are counted likewise. A percentage is null where the mean size is within the margin. Agreement between methods doesn't show that they're right.", "quantities": [{"quantity": "adsorption energy, in eV", "methods_and_checks": ["Plane-wave PAW DFT, with one adsorbate in a periodic slab's cell. A learned potential proposed the poses, r²SCAN+rVV10 relaxed the best, and the other functionals took its lowest structure, which they relaxed again on metals and left as it was elsewhere, so another form may be lower in them. Each value is for the lowest structure found in which the adsorbate stays whole, counted from the clean slab and the free adsorbate, and is negative for binding. A member that reacted in every start, or in effect in its lowest structure, is missing. Reactions weren't searched for and no barrier was calculated, so a member with no remark on a lower product may be only metastable too. Members can also differ in their cell, as each one's coverage shows, and unlike surfaces in their slab's thickness and in how fully they're ended."], "members": [{"member": "bare rutile TiO₂(110)", "note": "0.9 per nm²; H bonded to the surface's O at 0.96 Å; this state may have a partly filled band, so its energy may depend more than usual on the coverage; its class is unchecked against measurements; its own record has a doubt", "r²SCAN+rVV10": -2.64, "rev-vdW-DF2": -2.71, "RPBE-D3": -2.49, "HSE06-D3": -2.39}, {"member": "bare anatase TiO₂(101)", "note": "0.9 per nm²; H bonded to the surface's O at 0.97 Å; on a denser k-mesh than usual; this state may have a partly filled band, so its energy may depend more than usual on the coverage; its class is unchecked against measurements; its own record has a doubt", "r²SCAN+rVV10": -2.34, "rev-vdW-DF2": -2.45, "RPBE-D3": -2.28}, {"member": "bare anatase TiO₂(001)", "note": "0.8 per nm²; H bonded to the surface's O at 0.97 Å; counted from a metastable form of the clean slab; this state may have a partly filled band, so its energy may depend more than usual on the coverage; its class is unchecked against measurements; its own record has a doubt", "r²SCAN+rVV10": -2.88, "rev-vdW-DF2": -2.9, "RPBE-D3": -2.7, "HSE06-D3": -2.62}, {"member": "bare tetragonal SrTiO₃(001), TiO₂-ended", "note": "0.8 per nm²; H bonded to the surface's O at 0.97 Å; this state may have a partly filled band, so its energy may depend more than usual on the coverage; its class is unchecked against measurements; its own record has a doubt", "r²SCAN+rVV10": -2.73, "rev-vdW-DF2": -2.84, "RPBE-D3": -2.75, "HSE06-D3": -2.47}, {"member": "bare tetragonal SrTiO₃(001), SrO-ended", "note": "0.8 per nm²; H bonded to the surface's O at 0.96 Å, with 1 Ti–O bond of the slab opened; on a denser k-mesh than usual; this state may have a partly filled band, so its energy may depend more than usual on the coverage; its class is unchecked against measurements; its own record has a doubt", "r²SCAN+rVV10": -2.15, "rev-vdW-DF2": -2.36, "RPBE-D3": -2.36}], "agreement": {"margin": 0.05, "all methods": {"on_each_member's_sign": {"agree": 5, "disagree": 0}, "on_each_pair's_order": {"agree": 8, "disagree": 1, "too_close_to_tell": 1}}, "rev-vdW-DF2 against r²SCAN+rVV10": {"on_each_member's_sign": {"agree": 5, "disagree": 0}, "on_each_pair's_order": {"agree": 10, "disagree": 0}, "mean_difference": -0.104, "mean_absolute_difference_as_percent_of_the_mean_size": 4.1, "mean_absolute_difference_in_changes_between_members_as_percent_of_their_mean_size": 22.7}, "RPBE-D3 against r²SCAN+rVV10": {"on_each_member's_sign": {"agree": 5, "disagree": 0}, "on_each_pair's_order": {"agree": 8, "disagree": 1, "too_close_to_tell": 1}, "mean_difference": 0.032, "mean_absolute_difference_as_percent_of_the_mean_size": 4.9, "mean_absolute_difference_in_changes_between_members_as_percent_of_their_mean_size": 51.4}, "HSE06-D3 against r²SCAN+rVV10": {"on_each_member's_sign": {"agree": 3, "disagree": 0}, "on_each_pair's_order": {"agree": 3, "disagree": 0}, "mean_difference": 0.257, "mean_absolute_difference_as_percent_of_the_mean_size": 9.3, "mean_absolute_difference_in_changes_between_members_as_percent_of_their_mean_size": 4.2}}}]}